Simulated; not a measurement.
{"title": "S dissolved in TiN, between its sites and at its vacancies", "series": ["Light impurities in TiN, at N vacancies", "Light impurities in TiN, at Ti vacancies", "Light impurities in TiN, between the sites", "S in conducting nitrides, at vacancies", "S in conducting nitrides, between the sites"], "method": "Plane-wave PAW DFT in VASP 6.6.1, in a neutral periodic cell of the ideal crystal, of fixed size, with no spin–orbit coupling. The supercells have no spin, though PBEsol tested the guest's main structures for a moment. The learned potentials PET-OMat-S 1.0 and PET-MAD-S 1.6 proposed structures and shaped the optimiser's steps, and give none of the values. r²SCAN relaxed them with quicker settings: a coarse 2×2×2 k-mesh, a smearing of 0.2 eV, a cutoff of 400 eV, and softer PAW datasets, some with fewer semicore shells. Those also gave the guest's force constants, by central differences with the host held still. Its final energies are single points at 500 eV, with the recommended or harder datasets, on a 5×5×5 mesh in the coarse mesh's density (Harris's energy), extrapolated from a smearing of 0.1 eV to none. For those each structure was given any symmetry that it had within 0.1 Å, and stretched to those datasets' lattice, which was relaxed at 800 eV. r²SCAN+rVV10, PBEsol and RPBE gave single points at those structures on the coarse mesh, stretched to each one's own lattice (for r²SCAN+rVV10 only to first order, by the pressure), and take r²SCAN's correction for the mesh and its force constants. Each relaxed its own gases and elements.", "search": "Each potential relaxed the guest from starts all over the crystal and within 2.8 Å of each vacancy, and shook the lowest forms. Forms with a neighbour of another element in the vacancy, and the guest at that neighbour's site, were also sought. r²SCAN screened the unlike low ones by single points, and relaxed the likeliest. A lower form can be missed, and the guest meets no other defect or guest. Twenty random cases were searched again, harder and from another seed but with the same potentials. They gave no lower interstitial, and one trap that was 0.04 eV lower. ", "definitions": "A solution energy is that of putting one guest atom in the crystal, in the lowest form found, and is positive where that costs energy. It's static unless it has the zero-point energies, of the guest and the gas alone. At a vacancy the guest may take the empty site or lie beside it, and the removed atom joins its own pure element (N₂ gas; hexagonal close-packed Ti), so those energies are lower in a crystal that is poor in that element, and the sites are not for one equilibrium. A binding energy is that gained when an interstitial guest meets a vacancy that is already there. A solubility is the guests per host atom in equilibrium with 1 bar of each named gas, for an ideal gas and guests that don't meet. Above about −2 it only says how far the guest's activity must fall for the solution to be dilute, and any compound that the guest forms with the host would cap it. Values at a temperature count the guest's own harmonic vibrations and its equivalent places, but not the host's vibrations, expansion, melting or changes of phase, which can be worth a decade or two. A relaxation volume is the defect's swelling of the crystal at a fixed shape: the rise in the cell's pressure times its volume, over the bulk modulus for an even scaling of the perfect crystal. A free crystal's can differ much where the crystal is anisotropic or its atoms shift under pressure, and a small one even in sign. The strain energy is roughly what the even swelling would release, and hasn't been taken off.", "known_errors": "We found no sound measurement for this sort of guest and host, so these values are unchecked. In tests, a still finer mesh moved solution and binding energies by up to 0.07 eV (6%) in eight cases, harder datasets at 600 eV by up to 0.04 eV (1%) in six, and a self-consistent density moved five solution energies by up to 0.03 eV (1%). Seventeen metals' vacancies were within 3% of a second program's. The fine mesh's own correction can be 0.6 eV (20 to 60%), so the other methods, which borrow it, aren't wholly independent. The cell's size wasn't tested. Relaxation volumes come from the coarse mesh, and were up to 12% off for five interstitials, and probably about 20% for copper's vacancy, though one doubtful test gave 50%.", "doubts": ["Some of these results are doubtful; see the notes after them."], "host": {"name": "TiN", "structure": "rock salt", "space_group": "Fm-3m (225)", "r²SCAN lattice constants, Å": [4.239, 4.239, 4.239], "r²SCAN bulk modulus, under a uniform stretch with no relaxation, GPa": 293, "supercell": "128 sites, about 12 Å or more from their images", "formation energy, eV per atom": {"r²SCAN": -1.93, "r²SCAN+rVV10": -2.02, "PBEsol": -1.93, "RPBE": -1.51}, "r²SCAN mean Bader charges, e": {"Ti": 1.81, "N": -1.81}}, "forms": {"as an interstitial": {"solution energy, eV": {"from S₂ gas": {"static": {"r²SCAN": 6.74, "r²SCAN+rVV10": 6.67, "PBEsol": 6.46, "RPBE": 6.5}, "with zero-point energies": {"r²SCAN": 6.79, "r²SCAN+rVV10": 6.72, "PBEsol": 6.51, "RPBE": 6.56}}, "from H₂S, leaving H₂": {"static": {"r²SCAN": 7.55, "r²SCAN+rVV10": 7.49, "PBEsol": 7.42, "RPBE": 7.27}, "with zero-point energies": {"r²SCAN": 7.49, "r²SCAN+rVV10": 7.43, "PBEsol": 7.37, "RPBE": 7.22}}}, "agreement": "r²SCAN, r²SCAN+rVV10, PBEsol and RPBE put the static solution energy from S₂ gas from 6.46 to 6.74 eV, a spread of 4% of r²SCAN's value.", "log₁₀ of the solubility in this form": {"under S₂": {"100 °C": {"r²SCAN": -96.0, "r²SCAN+rVV10": -95.1, "PBEsol": -92.2, "RPBE": -92.9}, "400 °C": {"r²SCAN": -55.2, "r²SCAN+rVV10": -54.7, "PBEsol": -53.1, "RPBE": -53.5}, "800 °C": {"r²SCAN": -36.2, "r²SCAN+rVV10": -35.9, "PBEsol": -34.9, "RPBE": -35.2}}, "under H₂S and H₂": {"100 °C": {"r²SCAN": -103.9, "r²SCAN+rVV10": -103.0, "PBEsol": -102.2, "RPBE": -100.2}, "400 °C": {"r²SCAN": -58.6, "r²SCAN+rVV10": -58.1, "PBEsol": -57.6, "RPBE": -56.5}, "800 °C": {"r²SCAN": -37.4, "r²SCAN+rVV10": -37.1, "PBEsol": -36.8, "RPBE": -36.1}}}, "r²SCAN's lowest form": {"form": "The guest is on a site of N, 0.12 Å from its centre. Site with no atom of its own within 0.7 Å: N (2.9 Å from the guest). An atom of N (2.9 Å from the guest) lies off the sites, or shares one. An atom of N (2.9 Å from the guest) lies off the sites, or shares one.", "guest's nearest atoms' distances, Å": {"Ti": [2.31, 2.31, 2.32, 2.32, 2.37, 2.37], "N": [2.94, 2.94, 2.98, 2.98, 2.98, 2.98]}, "guest's Bader charge, e": -1.32, "guest's Bader volume, Å³": 16.3, "quanta of the guest's vibrations, meV": [47, 53, 55], "relaxation volume, Å³": 22.6, "strain energy of the fixed cell, eV": 0.38, "atoms around the guest (x y z from it, Å)": "Ti -0.08 2.31 -0.08; Ti -0.08 -2.31 -0.08; Ti 2.29 0.00 -0.36; Ti -0.36 0.00 2.29; Ti -0.11 0.00 -2.36; Ti -2.36 0.00 -0.11; N 1.55 0.00 2.49; N 2.49 0.00 1.55; N -0.13 -2.14 2.07; N 2.07 2.14 -0.13; N -0.13 2.14 2.07; N 2.07 -2.14 -0.13; N -0.08 2.13 -2.22; N -2.22 -2.13 -0.08; N -0.08 -2.13 -2.22; N -2.22 2.13 -0.08; N 2.05 0.00 -2.34; N -2.34 0.00 2.05; N -2.21 0.00 -2.21"}}, "at the N vacancy": {"lone vacancy's formation energy, eV": {"r²SCAN": 3.05, "r²SCAN+rVV10": 3.25, "PBEsol": 2.83, "RPBE": 2.11}, "solution energy, with the making of the vacancy, eV": {"from S₂ gas": {"static": {"r²SCAN": 2.75, "r²SCAN+rVV10": 2.75, "PBEsol": 2.5, "RPBE": 2.31}, "with zero-point energies": {"r²SCAN": 2.81, "r²SCAN+rVV10": 2.81, "PBEsol": 2.55, "RPBE": 2.37}}, "from H₂S, leaving H₂": {"static": {"r²SCAN": 3.57, "r²SCAN+rVV10": 3.57, "PBEsol": 3.46, "RPBE": 3.08}, "with zero-point energies": {"r²SCAN": 3.51, "r²SCAN+rVV10": 3.51, "PBEsol": 3.41, "RPBE": 3.03}}}, "binding energy, eV": {"static": {"r²SCAN": 7.04, "r²SCAN+rVV10": 7.17, "PBEsol": 6.79, "RPBE": 6.3}, "with zero-point energies": {"r²SCAN": 7.04, "r²SCAN+rVV10": 7.17, "PBEsol": 6.79, "RPBE": 6.3}}, "agreement": "r²SCAN, r²SCAN+rVV10, PBEsol and RPBE put the static binding energy from 6.30 to 7.17 eV, a spread of 12% of r²SCAN's value.", "log₁₀ of the vacancies per host atom that would trap half of the guests": {"100 °C": {"r²SCAN": -94.2, "r²SCAN+rVV10": -96.0, "PBEsol": -90.8, "RPBE": -84.3}, "400 °C": {"r²SCAN": -51.9, "r²SCAN+rVV10": -52.9, "PBEsol": -50.0, "RPBE": -46.4}, "800 °C": {"r²SCAN": -32.2, "r²SCAN+rVV10": -32.9, "PBEsol": -31.1, "RPBE": -28.8}}, "in r²SCAN": {"form": "The guest is on a site of N, 0.0 Å from its centre.", "guest's nearest atoms' distances, Å": {"Ti": [2.32, 2.32, 2.32, 2.32, 2.32, 2.32]}, "guest's Bader charge, e": -1.32, "guest's Bader volume, Å³": 16.0, "quanta of the guest's vibrations, meV": [53, 53, 53], "relaxation volume, Å³": 11.9, "strain energy of the fixed cell, eV": 0.11, "atoms around the guest (x y z from it, Å)": "Ti -2.32 0.00 0.00; Ti 0.00 -2.32 0.00; Ti 0.00 0.00 2.32; Ti 0.00 0.00 -2.32; Ti 0.00 2.32 0.00; Ti 2.32 0.00 0.00; N 0.00 2.13 2.13; N 0.00 -2.13 -2.13; N 2.13 0.00 2.13; N 2.13 -2.13 0.00; N -2.13 0.00 -2.13; N -2.13 2.13 0.00; N 2.13 2.13 0.00; N 2.13 0.00 -2.13; N 0.00 2.13 -2.13; N -2.13 -2.13 0.00; N -2.13 0.00 2.13; N 0.00 -2.13 2.13"}}, "at the Ti vacancy": {"lone vacancy's formation energy, eV": {"r²SCAN": 3.05, "r²SCAN+rVV10": 3.24, "PBEsol": 3.66, "RPBE": 2.8}, "solution energy, with the making of the vacancy, eV": {"from S₂ gas": {"static": {"r²SCAN": 7.68, "r²SCAN+rVV10": 7.63, "PBEsol": 7.54, "RPBE": 7.38}, "with zero-point energies": {"r²SCAN": 7.73, "r²SCAN+rVV10": 7.67, "PBEsol": 7.59, "RPBE": 7.43}}, "from H₂S, leaving H₂": {"static": {"r²SCAN": 8.5, "r²SCAN+rVV10": 8.44, "PBEsol": 8.51, "RPBE": 8.15}, "with zero-point energies": {"r²SCAN": 8.43, "r²SCAN+rVV10": 8.37, "PBEsol": 8.44, "RPBE": 8.09}}}, "binding energy, eV": {"static": {"r²SCAN": 2.11, "r²SCAN+rVV10": 2.28, "PBEsol": 2.58, "RPBE": 1.92}, "with zero-point energies": {"r²SCAN": 2.12, "r²SCAN+rVV10": 2.29, "PBEsol": 2.59, "RPBE": 1.93}}, "agreement": "r²SCAN, r²SCAN+rVV10, PBEsol and RPBE put the static binding energy from 1.92 to 2.58 eV, a spread of 31% of r²SCAN's value.", "log₁₀ of the vacancies per host atom that would trap half of the guests": {"100 °C": {"r²SCAN": -29.3, "r²SCAN+rVV10": -31.6, "PBEsol": -35.6, "RPBE": -26.7}, "400 °C": {"r²SCAN": -16.6, "r²SCAN+rVV10": -17.9, "PBEsol": -20.1, "RPBE": -15.2}, "800 °C": {"r²SCAN": -10.7, "r²SCAN+rVV10": -11.5, "PBEsol": -12.9, "RPBE": -9.8}}, "in r²SCAN": {"form": "The guest lies 0.95 Å from the nearest site, which is one of Ti. Site with no atom of its own within 0.7 Å: Ti (0.9 Å from the guest).", "guest's nearest atoms' distances, Å": {"N": [1.68, 2.14]}, "guest's Bader charge, e": 0.12, "guest's Bader volume, Å³": 12.8, "quanta of the guest's vibrations, meV": [36, 42, 57], "relaxation volume, Å³": 8.8, "strain energy of the fixed cell, eV": 0.06, "atoms around the guest (x y z from it, Å)": "N 1.53 0.71 0.00; N -0.98 -1.91 0.00; Ti 1.31 -1.81 0.00; Ti 1.22 0.41 2.12; Ti 1.22 0.41 -2.12; N -0.91 0.46 -2.30; N -0.91 0.46 2.30; N -0.83 2.64 0.00; Ti -0.86 -1.69 -2.15; Ti -0.86 -1.69 2.15; Ti 1.26 2.71 0.00; N 1.28 -1.71 -2.13; N 1.28 -1.71 2.13; N -3.01 0.42 0.00; Ti -0.84 2.53 2.09; Ti -0.84 2.53 -2.09; Ti -2.97 -1.64 0.00"}}}, "notes_on_the_results": {"doubts": ["The fixed cell holds 0.38 eV of strain with the lowest interstitial, and in a larger one its energy would probably be lower by half of that or more."]}, "run_times": ["a perfect crystal, relaxed in r²SCAN in VASP, 3 runs (2 atoms): 111 to 251 s each on 32 vCPUs (AMD EPYC).", "a perfect crystal, relaxed in PBEsol in VASP, 2 runs (2 atoms): 52 to 151 s each on 32 vCPUs (AMD EPYC).", "a perfect crystal, relaxed in RPBE in VASP, 2 runs (2 atoms): 71 to 138 s each on 32 vCPUs (AMD EPYC).", "a perfect crystal, relaxed in r²SCAN+rVV10 in VASP, 2 runs (2 atoms): 106 to 262 s each on 32 vCPUs (AMD EPYC).", "a reference gas, relaxed in r²SCAN in VASP, with its vibrations, 4 runs (2 to 3 atoms): 197 to 384 s each on 16 vCPUs (AMD EPYC).", "a reference gas, relaxed in PBEsol in VASP, with its vibrations, 4 runs (2 to 3 atoms): 131 to 232 s each on 16 vCPUs (AMD EPYC).", "a reference gas, relaxed in RPBE in VASP, with its vibrations, 4 runs (2 to 3 atoms): 90 to 222 s each on 16 vCPUs (AMD EPYC, Intel Xeon).", "a reference gas, relaxed in r²SCAN+rVV10 in VASP, with its vibrations, 4 runs (2 to 3 atoms): 550 to 1,448 s each on 16 vCPUs (AMD EPYC, Intel Xeon).", "single points in r²SCAN and r²SCAN+rVV10 in VASP, with Bader charges by critic2, and r²SCAN's levels on the fine mesh, 7 runs (127 to 129 atoms): 2,379 to 6,635 s each on 32 vCPUs (AMD EPYC, Intel Xeon).", "a PBEsol single point in VASP, on the coarse mesh, 7 runs (127 to 129 atoms): 759 to 1,161 s each on 16 vCPUs (AMD EPYC, Intel Xeon).", "a RPBE single point in VASP, on the coarse mesh, 7 runs (127 to 129 atoms): 1,014 to 1,448 s each on 16 vCPUs (AMD EPYC).", "a search for forms and paths with the learned potential PET-OMat-S 1.0, which only proposes structures (129 atoms): 3,958 s on 8 vCPUs (AMD EPYC).", "a search for forms and paths with the learned potential PET-MAD-S 1.6, which only proposes structures (129 atoms): 4,272 s on 8 vCPUs (AMD EPYC).", "the choice of the next runs, with any further paths from the learned potential PET-OMat-S 1.0, 5 runs: 4 to 11 s each on 4 vCPUs (AMD EPYC, Intel Xeon).", "a r²SCAN single point in VASP, to screen a proposed structure, 41 runs (128 to 129 atoms): 723 to 1,882 s each on 16 vCPUs (AMD EPYC, Intel Xeon).", "a r²SCAN relaxation in VASP, with the guest's force constants, 4 runs (128 to 129 atoms): 2,344 to 2,718 s each on 32 vCPUs (AMD EPYC, Intel Xeon).", "a r²SCAN search for a saddle in VASP, with the guest's force constants and a descent to its ends, 2 runs (129 atoms): 4,648 to 5,025 s each on 32 vCPUs (Intel Xeon).", "a r²SCAN search for a saddle in VASP, from an elastic band, with the guest's force constants and a descent to its ends (129 atoms): 25,559 s on 32 vCPUs (Intel Xeon).", "PBEsol single points in VASP, with and without spin, 4 runs (128 to 129 atoms): 1,648 to 2,344 s each on 16 vCPUs (AMD EPYC, Intel Xeon).", "a search for single sites' forms with the learned potential PET-MAD-S 1.6, which only proposes structures, 2 runs (127 atoms): 473 to 630 s each on 4 vCPUs (AMD EPYC).", "a search for single sites' forms with the learned potential PET-OMat-S 1.0, which only proposes structures, 2 runs (127 atoms): 373 to 538 s each on 4 vCPUs (AMD EPYC).", "a r²SCAN relaxation in VASP, 2 runs (127 atoms): 1,274 to 1,331 s each on 32 vCPUs (AMD EPYC).", "a search for the guest's forms at a vacancy with the learned potential PET-OMat-S 1.0, which only proposes structures, 4 runs (128 atoms): 118 to 211 s each on 8 vCPUs (AMD EPYC, Intel Xeon).", "a search for the guest's forms at a vacancy with the learned potential PET-MAD-S 1.6, which only proposes structures, 2 runs (128 atoms): 179 to 308 s each on 8 vCPUs (AMD EPYC)."]}